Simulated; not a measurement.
{"material": "amorphous La₅₆Si₄₄ oxynitride with 30% N", "family": "silicate, aluminate and oxynitride glasses", "design": {"Al": 0, "Mg": 0, "Sr": 0, "La": 56, "Y": 0, "Sc": 0, "Ta": 0, "Ti": 0, "nitrogen": 30}, "nominal_atomic_percent": {"La": 22.44, "Si": 17.63, "O": 41.95, "N": 17.98}, "method": "One small cell of this glass, which a learned potential quenched from the melt. r²SCAN in the DFT code relaxed the atoms without spin, in a cell whose volume the potential had set, and HSE06 was run on the result. A gap lies between a cell's highest filled and lowest empty levels at Γ, so tail and defect states count. The formation energy is from the elements' crystals and O₂ and N₂ molecules, with no correction. The quench is many orders of magnitude faster than any real melt's, and the glass has no hydrogen or pores, so a deposited film may be denser or lighter. This composition may crystallise, unmix or lose nitrogen when it is really melted.", "check_against_measurements": "None of these values has been checked against measurements.", "atoms_in_the_cell": {"La": 18, "N": 14, "O": 34, "Si": 14}, "shows_crystalline_order": false, "formation_energy_ev_per_atom": -2.813, "r2scan_gap_ev": 3.005, "hse06_gap_ev": 3.831, "relaxation": {"converged": true, "steps": 6, "energy_change_ev": -0.123, "largest_force_left_ev_per_angstrom": 0.023}, "structure_from_the_learned_potential": {"cubic_cell_side_angstrom": 10.599, "positions_angstrom": {"La": [[6.126, 5.353, 6.135], [0.345, 10.312, 2.524], [6.742, 1.78, 7.389], [9.983, 8.511, 9.647], [0.617, 4.456, 8.971], [8.815, 5.816, 2.466], [5.855, 8.828, 7.604], [8.565, 1.199, 10.437], [4.446, 5.213, 1.96], [4.408, 2.662, 9.992], [3.636, 6.305, 9.013], [1.748, 5.886, 4.828], [4.021, 9.18, 1.358], [3.145, 2.028, 3.495], [7.289, 5.146, 9.758], [2.766, 0.273, 7.462], [9.504, 10.106, 6.336], [6.904, 2.576, 2.892]], "N": [[8.336, 6.996, 0.305], [6.387, 0.002, 3.186], [4.295, 7.853, 3.437], [8.865, 3.655, 4.104], [0.88, 6.65, 7.069], [2.666, 2.495, 5.986], [8.247, 9.69, 1.19], [0.192, 3.865, 6.226], [0.879, 6.234, 2.163], [7.106, 7.956, 2.705], [0.589, 1.865, 4.157], [2.09, 8.4, 5.291], [2.582, 4.31, 3.169], [3.386, 8.309, 7.782]], "O": [[0.872, 9.273, 7.678], [8.396, 0.07, 8.385], [4.999, 4.894, 10.319], [9.161, 1.645, 2.303], [5.905, 6.482, 8.111], [6.935, 10.431, 5.935], [9.021, 9.682, 3.891], [3.273, 7.013, 0.757], [1.755, 1.377, 1.446], [5.544, 1.841, 4.885], [5.901, 8.442, 0.137], [6.226, 7.652, 5.407], [7.929, 3.773, 6.63], [0.03, 2.51, 10.088], [4.975, 0.473, 8.281], [0.489, 1.173, 6.786], [1.029, 6.781, 10.028], [9.29, 5.659, 8.327], [0.025, 3.783, 2.147], [4.802, 2.756, 1.806], [6.084, 5.724, 3.691], [9.018, 8.024, 7.303], [2.828, 10.095, 3.273], [9.161, 5.888, 5.664], [6.848, 2.622, 9.597], [7.55, 4.307, 1.432], [1.488, 8.74, 1.151], [4.459, 9.996, 5.267], [3.659, 5.148, 6.053], [5.017, 3.397, 7.351], [2.124, 4.364, 0.472], [2.81, 4.061, 8.31], [2.391, 1.317, 9.517], [0.127, 0.059, 10.535]], "Si": [[1.444, 4.598, 1.939], [5.851, 0.225, 4.763], [10.017, 2.706, 3.249], [0.926, 2.393, 5.788], [1.129, 1.372, 10.538], [3.385, 8.985, 4.39], [5.907, 7.395, 3.829], [3.482, 3.706, 6.84], [1.847, 8.1, 6.996], [9.224, 4.17, 5.688], [1.606, 7.132, 0.93], [7.341, 8.216, 0.907], [9.768, 6.598, 7.072], [7.737, 9.613, 2.861]]}}, "structure_relaxed_by_dft": {"cubic_cell_side_angstrom": 10.599, "positions_angstrom": {"La": [[6.139, 5.37, 6.135], [0.335, 10.288, 2.526], [6.733, 1.803, 7.402], [10.025, 8.46, 9.682], [0.61, 4.418, 8.959], [8.814, 5.825, 2.494], [5.795, 8.853, 7.562], [8.559, 1.169, 10.443], [4.497, 5.215, 1.93], [4.392, 2.667, 9.996], [3.61, 6.293, 8.96], [1.728, 5.879, 4.821], [3.972, 9.184, 1.311], [3.129, 2.046, 3.482], [7.268, 5.158, 9.745], [2.744, 0.305, 7.459], [9.496, 10.115, 6.364], [6.911, 2.549, 2.864]], "N": [[8.359, 6.987, 0.305], [6.437, 0.003, 3.2], [4.33, 7.909, 3.406], [8.874, 3.66, 4.092], [0.899, 6.682, 7.082], [2.666, 2.503, 5.968], [8.279, 9.662, 1.206], [0.189, 3.862, 6.228], [0.876, 6.204, 2.171], [7.158, 7.935, 2.741], [0.588, 1.862, 4.162], [2.125, 8.398, 5.292], [2.622, 4.325, 3.151], [3.373, 8.347, 7.796]], "O": [[0.867, 9.302, 7.659], [8.368, 0.123, 8.385], [4.996, 4.891, 10.281], [9.177, 1.64, 2.306], [5.896, 6.511, 8.112], [6.923, 10.485, 5.948], [9.049, 9.67, 3.917], [3.262, 6.995, 0.738], [1.742, 1.379, 1.454], [5.528, 1.854, 4.82], [5.898, 8.406, 0.23], [6.21, 7.679, 5.418], [7.923, 3.79, 6.613], [0.017, 2.481, 10.088], [4.967, 0.491, 8.293], [0.493, 1.181, 6.788], [1.033, 6.725, 10.027], [9.305, 5.637, 8.321], [0.043, 3.763, 2.133], [4.796, 2.754, 1.786], [6.052, 5.739, 3.724], [9.023, 8.012, 7.337], [2.819, 10.092, 3.252], [9.189, 5.901, 5.654], [6.839, 2.608, 9.642], [7.468, 4.385, 1.446], [1.422, 8.687, 1.121], [4.455, 10.023, 5.26], [3.651, 5.171, 6.09], [5.017, 3.414, 7.325], [2.138, 4.338, 0.463], [2.799, 4.025, 8.301], [2.391, 1.275, 9.555], [0.129, 0.031, 10.553]], "Si": [[1.462, 4.579, 1.932], [5.857, 0.243, 4.755], [10.028, 2.703, 3.246], [0.93, 2.396, 5.786], [1.114, 1.347, 10.55], [3.399, 9.008, 4.371], [5.916, 7.41, 3.838], [3.479, 3.707, 6.829], [1.845, 8.131, 6.99], [9.226, 4.18, 5.68], [1.6, 7.084, 0.93], [7.366, 8.19, 0.942], [9.786, 6.596, 7.081], [7.772, 9.597, 2.881]]}}, "run_times": ["a learned potential's quench at 7 K/ps in LAMMPS, 4 melts to a run, 4 runs (399 to 402 atoms): 3,581 to 3,732 s each on 4 vCPUs (AMD EPYC).", "a learned potential's quench of 6 small cells in LAMMPS (80 atoms): 233 s on 4 vCPUs (AMD EPYC).", "r²SCAN relaxation, 6 runs (80 to 82 atoms): 37 to 78 s each on 16 vCPUs (AMD EPYC, Intel Xeon).", "r²SCAN single point, 6 runs (80 to 82 atoms): 9 to 21 s each on 16 vCPUs (AMD EPYC).", "HSE06 single point, 6 runs (80 to 82 atoms): 62 to 245 s each on 16 vCPUs (AMD EPYC, Intel Xeon)."]}